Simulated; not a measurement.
{"formula": "Sr2NiSi2", "space_group": "C2/m", "property": "Bader charges", "method": {"name": "r²SCAN, with Bader's analysis of the density", "program": "our DFT code", "known_error": "In our tests on over 100 crystals, our DFT code's and VASP's mean charges of an element differed by 0.01 e in the median, and by about 0.3 e at most, in perchlorates, where our DFT code's match a calculation with all the electrons."}, "notes": ["Sites are numbered by element in the order of the structure's list, and are given only where an element's atoms differ by 0.05 e or more.", "A Bader charge is not an oxidation state: in a salt it's usually smaller, and in an alloy it also counts how the atoms share the space.", "Our own script averages the atoms' charges, and gives any maximum of the density on a bond between two like atoms of a non-metal or metalloid to those atoms.", "Electrons between the atoms, as in an electride, count as an atom's unless the density has a maximum there."], "caution": "The crystal's structure or ground state is in some doubt; see the notes after the results.", "values": {"mean_charges_e": {"Sr": 1.29, "Ni": -0.84, "Si": -0.87}, "charges_of_unlike_sites_e": {"Si1": -0.48, "Si2": -1.26}, "mean_basin_volumes_Å3": {"Sr": 20.6, "Ni": 19.5, "Si": 28.0}}, "structure": {"cell": {"a": 11.781, "b": 4.192, "c": 10.67, "beta": 117.74}, "sites": [["Sr", "4i", -0.0066, 0, 0.3362], ["Sr", "4i", 0.1918, 0, 0.1104], ["Ni", "4i", 0.3013, 0, 0.6623], ["Si", "4i", 0.2893, 0, 0.4396], ["Si", "4i", 0.501, 0, 0.1153]], "relaxed_in": "r²SCAN", "starting_structure": "a guess, made by putting other elements into a structure that a learned potential had relaxed, and scaling its cell"}, "ground_state": {"method": "r²SCAN", "program": "our DFT code", "energy_above_hull_meV_per_atom": 113, "magnetic_order": "none"}, "notes_on_the_results": {"notes": ["The remaining notes are on the crystal's structure and ground state.", "The crystal's relaxation moved far from the starting structure."]}, "run_times": {"this_property": ["Our DFT code, r²SCAN single point with Bader charges (10 atoms, 432 k-points): 8 s on 16 vCPUs (AMD EPYC)."]}}